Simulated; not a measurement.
{"formula": "Ba2GdAlTe5", "space_group": "P-1", "property": "magnetic ground state among collinear orders", "method": {"name": "r²SCAN+rVV10", "program": "dft", "known_error": "On compounds whose moments are Gd's in our tests, it told rightly whether a magnet has a net moment or is an antiferromagnet in 74 of 88, and gave a net moment to 14 of the 68 antiferromagnets. Its competing phases and elements may have used any of our builds. Put on one zero, their energies agreed within 0.13 meV per atom in nine of ten, but about one magnetic run in fifty ended in another state."}, "notes": ["The moments are spins alone, and a site's is that within a sphere whose radius is about 0.4 of its atom's shortest bond.", "The values with spin–orbit coupling rest on a further run, with no atom moved and the spins started along c. All the others leave it out.", "The gap in r²SCAN+rVV10 is typically 20 to 30% too narrow, by our tests.", "With spin–orbit coupling a gap in r²SCAN+rVV10 is usually too narrow, so it needn't be nearer the real one than the gap without."], "caution": "Some of these results are doubtful; see the notes after them.", "structure": {"cell": {"a": 7.786, "b": 9.251, "c": 10.107, "alpha": 103.39, "beta": 102.83, "gamma": 107.37}, "sites": [["Ba", "2i", 0.1357, 0.4791, 0.2924], ["Ba", "2i", 0.1506, 0.9877, 0.2902], ["Gd", "2i", 0.4992, 0.2328, 0.9983], ["Al", "2i", 0.3071, 0.3731, 0.6904], ["Te", "2i", 0.0152, 0.7598, 0.508], ["Te", "2i", 0.1956, 0.9083, 0.942], ["Te", "2i", 0.2048, 0.408, 0.929], ["Te", "2i", 0.4852, 0.6574, 0.6832], ["Te", "2i", 0.4888, 0.1772, 0.6802]], "relaxed_in": "r²SCAN+rVV10", "starting_structure": "a guess, made by putting other elements into another crystal's structure, and relaxing or resizing it with learned potentials"}, "values": {"magnetic_order": "antiferromagnetic", "kind_of_order_is_decided_in_this_method": true, "net_moment_μB_per_formula_unit": 0.0, "site_moments_μB": {"Gd": [7.02, -7.02]}, "with_spin_orbit": {"sizes_of_spin_moments_μB": {"Gd": 7.0}}, "without_it_on_the_same_k_points": {"sizes_of_spin_moments_μB": {"Gd": 7.02}}, "list_of_orders": [{"order": "spins opposed in all of the Gd–Gd pairs at 4.32 Å, all at 4.93 Å, all at 7.69 Å and none at 10.00 Å", "energy_meV_per_magnetic_atom": -0.7}, {"order": "the ground state's order (spins opposed in all of the Gd–Gd pairs at 4.32 Å, all at 4.93 Å, all at 7.69 Å and all at 10.00 Å)", "energy_meV_per_magnetic_atom": -0.7}, {"order": "spins opposed in all of the Gd–Gd pairs at 4.32 Å, all at 4.93 Å, none at 7.69 Å and all at 10.00 Å", "energy_meV_per_magnetic_atom": -0.7}, {"order": "spins opposed in none of the Gd–Gd pairs at 4.32 Å, all at 4.93 Å, all at 7.69 Å and all at 10.00 Å", "energy_meV_per_magnetic_atom": -0.6}, {"order": "parallel spins", "energy_meV_per_magnetic_atom": 0}]}, "ground_state": {"method": "r²SCAN+rVV10", "program": "dft", "energy_above_hull_meV_per_atom": 0}, "notes_on_the_results": {"notes": ["By their coarse meshes of k-points, the list's energies can be several meV off.", "The lowest orders that were compared lie within 1 meV per magnetic atom of each other, so in this method the crystal would order only below about 10 K, if at all, unless other pairs of spins couple more strongly.", "Spins are opposed in all of the Gd–Gd pairs at 4.32 Å and in all at 4.93 Å. The spins form alternating (010) layers, 3.9 to 4.5 Å apart.", "This is the lowest state found from 16 collinear starts. The list's distances and energies, per Gd, are from rougher runs with fewer k-points, on the structure relaxed from parallel spins. With the full k-points, and relaxed only where that promised a gain, this state lies 0.6 meV per Gd below parallel spins. Relaxing this order promised next to no gain, so its structure is the one to which the parallel start relaxed. The list leaves out further states, from −0.6 up."]}}